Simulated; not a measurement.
{"series": "Competing phases: perovskite BaTiO₃ with 2 K for Ba in 8 formula units, made neutral, with its cations in a quasi-random order, stress-free", "what_changes": "what makes it neutral", "about": "These values are gathered from the members' own records, and the series may have further members that aren't given here. A pair of members is compared in the methods that have both. The methods disagree on it if two put it in opposite orders, each by more than any stated margin, and it's otherwise too close to tell if one is within that margin. Signs are counted likewise. A percentage is null where the mean size is within the margin. Agreement between methods doesn't show that they're right.", "quantities": [{"quantity": "its energy over the compounds into which it could split, in meV per formula unit", "methods_and_checks": ["DFT in VASP at 0 K, in small ordered cells, from structures that the learned potential PET-MAD proposed. Each functional has its own relaxations, but for HSE06, which is on the r²SCAN+rVV10 structures. For such cells it has no check against measurements. A doped cell is one arrangement in one shape of cell, either of which can decide the sign of a change."], "members": [{"member": "2 Nb for Ti", "note": "As the cell repeats, its added K and Nb atoms form endless rows of sites under 4 Å apart.", "r²SCAN+rVV10": 40.9, "PBEsol": 32.7, "LDA": 39.0, "HSE06": 35.6}, {"member": "2 Ta for Ti", "note": "As the cell repeats, its added K and Ta atoms form endless rows of sites under 4 Å apart.", "r²SCAN+rVV10": 46.4, "PBEsol": 38.9, "LDA": 49.9, "HSE06": 36.1}], "agreement": {"margin": 1.5, "all methods": {"on_each_member's_sign": {"agree": 2, "disagree": 0}, "on_each_pair's_order": {"agree": 0, "disagree": 0, "too_close_to_tell": 1}}, "PBEsol against r²SCAN+rVV10": {"on_each_member's_sign": {"agree": 2, "disagree": 0}, "on_each_pair's_order": {"agree": 1, "disagree": 0}, "mean_difference": -7.85, "mean_absolute_difference_as_percent_of_the_mean_size": 18.0, "mean_absolute_difference_in_changes_between_members_as_percent_of_their_mean_size": 12.7}, "LDA against r²SCAN+rVV10": {"on_each_member's_sign": {"agree": 2, "disagree": 0}, "on_each_pair's_order": {"agree": 1, "disagree": 0}, "mean_difference": 0.8, "mean_absolute_difference_as_percent_of_the_mean_size": 6.2, "mean_absolute_difference_in_changes_between_members_as_percent_of_their_mean_size": 98.2}, "HSE06 against r²SCAN+rVV10": {"on_each_member's_sign": {"agree": 2, "disagree": 0}, "on_each_pair's_order": {"agree": 0, "disagree": 0, "too_close_to_tell": 1}, "mean_difference": -7.8, "mean_absolute_difference_as_percent_of_the_mean_size": 17.9, "mean_absolute_difference_in_changes_between_members_as_percent_of_their_mean_size": 90.9}}}]}